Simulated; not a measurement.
{"material": "Cmcm HfGe₂(010) on I4/mmm Ba₃In₂O₆(001)", "family": "metals on semiconductors and insulators", "design": {"substrate": "Ba3In2O6", "film": "HfGe2", "fit": 1}, "method": "One abrupt interface between two stoichiometric slabs in vacuum, at 0 K, with the film strained to the substrate. Indices are on the axes of each space group's standard setting. Each crystal was relaxed beforehand in r²SCAN+rVV10 in VASP. The learned potential PET-MAD ranked its faces and endings, and with D3 chose the arrangement, and but for magnetic metals and some other magnets set the film's thinning and inner displacements and each slab's far face, which DFT holds as they are. r²SCAN+rVV10 in our DFT code (PAW, 480 eV, dipole correction) relaxed up to 6 Å on each side of the interface, and the same atoms of each slab alone, for up to three pairs of endings. The values are those of the pair with the highest work of separation less the cost of its two cuts, which is the potential's less what the bare slabs gain in DFT. Band edges are those of the unstrained bulk crystals in HSE06, plus any spin–orbit shift from r²SCAN in VASP, lined up by the atoms' potentials in each slab's middle, and followed to the interface along any field there.", "check_against_measurements": {"summary": "The barriers were compared with published measurements on 249 pairs, whatever face was measured and with a pair's two barriers related by its measured gap, and were 0.45 eV off for electrons and 0.53 for holes (root mean square), with the largest misses on wide gaps. Their differences between two substrates under one metal beat predicting none, though for electrons only narrowly without the gaps of over 5 eV, but those between two metals on one substrate didn't: they were 0.44 eV off against 0.38, though 70% of those measured at 0.2 eV or more had the right sign. The works were compared with those of 62 pairs, mostly from liquid drops on ceramics or glass and then raised by 28% (the median by which the solid metals' calculated surface energies exceed their liquids' measured surface tensions), and were 0.76 J/m² too high on average, most of all on nitrides, SiC and diamond, and their differences were worse than predicting none (1.04 against 0.54 J/m²). The dipole is unchecked. Where two metals' barriers were calculated to differ by 0.65 eV or more, the measured difference was typically a third of that, so a ranking of metals is the calculation's, and may not hold in real contacts. The 25 electron barriers that were calculated at 0.6 eV or less, with 1.5 eV or more for holes, were 0.5 eV too low on average. About a fifth of the library was added after this comparison: most of its magnets, ordered alloys and semimetals, every crystal of over 24 atoms, and those with Pr, Nd or a noble gas. Eleven electron barriers with those metals, seven of them Cr's, were then 0.77 eV off, or 0.43 without Cr on BN, which was 2.2 eV too low. Three more were stopped unfinished.", "properties": {"electron barrier": {"bar": "missed, with an error in a change of substrate of 0.63 eV, against a bar of 0.40 and 1.31 for predicting no change", "least_change_taken_as_resolved": "0.65 eV"}, "hole barrier": {"bar": "missed, with an error in a change of substrate of 0.80 eV, against a bar of 0.40 and 1.71 for predicting no change", "least_change_taken_as_resolved": "0.8 eV"}}, "failed": {"a barrier's change between two metals on one substrate": "an error of 0.44 eV, against a bar of 0.40 and 0.38 for predicting no change", "work of separation": "an error in a change of 1.04 J/m², against a bar of 0.45 and 0.54 for predicting no change"}}, "known_limit": "Against measurements of liquid metals on crystals with a gap, this method's works of separation did worse than predicting no change. They are those of ideal, clean faces, and can be many times the measured ones, above all on diamond, SiC and nitrides. Our DFT code often warns that a k-mesh, which is shifted off Γ, lacks the crystal's symmetry. For 107 bulk crystals with that warning, the HSE06 gaps were within 0.1 eV of VASP's. Its effect on the slabs is untested.", "warnings": ["Nothing tests how far the two crystals would react in time, or whether this interface could be grown. Other faces, endings or oxygen contents can give very different values."], "caution": "Some of these results are doubtful; see the notes after them.", "substrate": {"formula": "Ba3In2O6", "space_group": "I4/mmm", "lattice_lengths_A": [4.193, 4.193, 21.545], "face": "(001)", "cells_in_the_ending": 1, "outer_planes_before_relaxing": "O, Ba at 0.3 Å, In at 2.1 Å, O₂ at 2.5 Å", "on_the_relaxed_bare_face": "each element's outermost atom lies at a depth of 0.0 Å for O, 0.3 Å for Ba and 2.0 Å for In", "hse06_gap_eV": 2.12, "r2scan_rvv10_gap_without_spin_orbit_coupling_eV": 1.33, "spin_orbit_coupling_included": true, "bare_ionisation_energy_eV": 5.0, "bare_electron_affinity_eV": 2.89}, "film": {"formula": "HfGe2", "space_group": "Cmcm", "lattice_lengths_A": [3.78, 14.938, 3.733], "face": "(010)", "cells_in_the_ending": 1, "outer_planes_before_relaxing": "Hf, Ge at 0.7 Å, Ge at 2.5 Å", "on_the_relaxed_bare_face": "each element's outermost atom lies at a depth of 0.0 Å for Ge and 0.2 Å for Hf", "note": "The lattice lengths are the unstrained crystal's, and the bare levels the strained film's.", "bare_work_function_eV": 3.86}, "fit": "5 cells of HfGe₂(010) on 4 of Ba₃In₂O₆(001), with [201] along [010], in 70.3 Å² and 192 atoms; the film is strained by +0.5% and −0.8% in the plane and +0.2% along its normal", "values": {"electron_barrier_eV": 0.07, "hole_barrier_eV": 2.05, "work_of_separation_J_per_m2": 1.83, "shortest_distance_across_A": 1.87, "interface_dipole_eV": 0.9}, "standard_errors": {"electron_barrier_eV": 0.2, "hole_barrier_eV": 0.2, "interface_dipole_eV": 0.2}, "definitions": {"electron_barrier_eV": "The substrate's conduction edge less the Fermi level.", "hole_barrier_eV": "The Fermi level less the substrate's valence edge.", "work_of_separation_J_per_m2": "The energy to part the interface into two relaxed slabs, with the film still strained.", "shortest_distance_across_A": "The shortest distance between an atom of the substrate and one of the film.", "interface_dipole_eV": "How far joining raises the film's levels against the substrate's, from where a common vacuum level puts them.", "standard_errors": "Rough allowances for tied endings, a field in a slab, charge in r²SCAN's bands or a semimetal's gap on the k-mesh. They aren't statistical, and leave out the method's own error."}, "search": ["the learned potential PET-MAD, with D3's dispersion, relaxed 32 placings of 2 pairs of endings, and has a work of separation of 1.13 J/m² for this one", "Ba₃In₂O₆ ends, before relaxing and in one cell of its face, in O, Ba at 0.3 Å, In at 2.1 Å, O₂ at 2.5 Å", "HfGe₂ ends, before relaxing and in one cell of its face, in Hf, Ge at 0.7 Å, Ge at 2.5 Å"], "other_endings": ["in the same DFT with HfGe₂ ending in Ge₂, Hf at 2.2 Å, Ge at 2.9 Å, which ranks 1.05 J/m² behind: electron barrier 0.05 eV, hole barrier 2.07 eV, dipole +2.36 eV and work of separation 0.83 J/m², with a bare work function of 5.30 eV for HfGe₂ and Ge–O nearest across (its joined cell's furthest atom, of Ge, moved 1.05 Å; less sure, for charge in r²SCAN's own bands)"], "bonding": "shortest distance across 1.87 Å (Hf–O, the film's atom first); contacts within 1.17 times their covalent radii and 0.7 Å of both atoms' shortest: Hf–O 5.7 per nm² at 1.87–1.92 Å, Hf–Ba 1.4 per nm² at 3.54 Å, Ge–Ba 1.4 per nm² at 3.72 Å", "structure": {"cell_A": [[8.385, 0.0, 0.0], [0.0, 8.385, 0.0], [0.0, 0.0, 60.48]], "symbols": "O Ba In O O Ba O O In Ba O O Ba In O O Ba O O In Ba O O Ba In O O Ba O O In Ba O O Ba In O O Ba O O In Ba O O Ba In O O Ba O O In Ba O O Ba In O O Ba O O In Ba O O Ba In O O Ba O O In Ba O O Ba In O O Ba O O In Ba O O Ba In O O Ba O O In Ba O O Ba In O O Ba O O In Ba O O Ba In O O Ba O O In Ba O O Ba In O O Ba O O In Ba O Ge Ge Hf Ge Ge Hf Ge Ge Hf Ge Ge Hf Ge Ge Hf Ge Ge Hf Ge Ge Hf Ge Ge Hf Ge Ge Hf Ge Ge Hf Ge Ge Hf Ge Ge Hf Ge Ge Hf Ge Ge Hf Ge Ge Hf Ge Ge Hf Ge Ge Hf Ge Ge Hf Ge Ge Hf Ge Ge Hf", "substrate_atoms": 132, "positions_from_the_learned_potential_A": [[2.09, 2.1, 7.77], [0.0, 8.38, 8.09], [2.1, 2.1, 9.83], [2.1, 0.0, 10.23], [8.38, 2.1, 10.22], [8.38, 8.38, 12.04], [2.1, 0.0, 13.85], [0.0, 2.1, 13.85], [2.1, 2.1, 14.24], [0.0, 0.0, 15.99], [2.1, 2.1, 16.33], [0.0, 0.0, 18.53], [2.1, 2.1, 18.87], [4.19, 4.19, 20.62], [0.0, 2.1, 21.01], [2.1, 0.0, 21.01], [2.1, 2.1, 22.82], [0.0, 2.1, 24.62], [2.1, 0.0, 24.62], [0.0, 0.0, 25.02], [2.1, 2.1, 26.76], [4.19, 4.19, 27.1], [2.1, 2.1, 29.31], [0.0, 0.0, 29.64], [2.1, 2.1, 31.39], [2.1, 0.0, 31.78], [0.0, 2.1, 31.78], [8.38, 8.38, 33.48], [2.12, 0.03, 35.37], [8.33, 2.12, 35.37], [2.03, 2.11, 35.69], [4.14, 4.15, 37.45], [1.59, 2.15, 37.98], [2.09, 6.29, 7.77], [0.0, 4.19, 8.09], [2.1, 6.29, 9.83], [2.1, 4.19, 10.23], [8.38, 6.29, 10.22], [8.38, 4.19, 12.04], [2.1, 4.19, 13.85], [0.0, 6.29, 13.85], [2.1, 6.29, 14.24], [0.0, 4.19, 15.99], [2.1, 6.29, 16.33], [0.0, 4.19, 18.53], [2.1, 6.29, 18.87], [4.19, 8.39, 20.62], [0.0, 6.29, 21.01], [2.1, 4.19, 21.01], [2.1, 6.29, 22.82], [0.0, 6.29, 24.62], [2.1, 4.19, 24.62], [0.0, 4.19, 25.02], [2.1, 6.29, 26.76], [4.19, 8.39, 27.1], [2.1, 6.29, 29.31], [0.0, 4.19, 29.64], [2.1, 6.29, 31.39], [2.1, 4.19, 31.78], [0.0, 6.29, 31.78], [8.38, 4.2, 33.47], [2.15, 4.23, 35.69], [0.04, 6.24, 35.39], [2.11, 6.35, 35.78], [4.16, 0.05, 37.25], [2.19, 6.9, 37.99], [6.28, 2.1, 7.77], [4.19, 8.38, 8.09], [6.29, 2.1, 9.83], [6.29, 0.0, 10.23], [4.19, 2.1, 10.22], [4.19, 8.38, 12.04], [6.29, 0.0, 13.85], [4.19, 2.1, 13.85], [6.29, 2.1, 14.24], [4.19, 0.0, 15.99], [6.29, 2.1, 16.33], [4.19, 0.0, 18.53], [6.29, 2.1, 18.87], [8.39, 4.19, 20.62], [4.19, 2.1, 21.01], [6.29, 0.0, 21.01], [6.29, 2.1, 22.82], [4.19, 2.1, 24.62], [6.29, 0.0, 24.62], [4.19, 0.0, 25.02], [6.29, 2.1, 26.76], [8.39, 4.19, 27.1], [6.29, 2.1, 29.31], [4.19, 0.0, 29.64], [6.29, 2.1, 31.39], [6.29, 0.0, 31.78], [4.19, 2.1, 31.78], [4.19, 8.38, 33.47], [6.26, 8.32, 35.4], [4.16, 2.16, 35.63], [6.27, 2.03, 35.73], [8.38, 4.14, 37.28], [6.22, 1.52, 37.98], [6.28, 6.29, 7.77], [4.19, 4.19, 8.09], [6.29, 6.29, 9.83], [6.29, 4.19, 10.23], [4.19, 6.29, 10.22], [4.19, 4.19, 12.04], [6.29, 4.19, 13.85], [4.19, 6.29, 13.85], [6.29, 6.29, 14.24], [4.19, 4.19, 15.99], [6.29, 6.29, 16.33], [4.19, 4.19, 18.53], [6.29, 6.29, 18.87], [8.39, 8.39, 20.62], [4.19, 6.29, 21.01], [6.29, 4.19, 21.01], [6.29, 6.29, 22.82], [4.19, 6.29, 24.62], [6.29, 4.19, 24.62], [4.19, 4.19, 25.02], [6.29, 6.29, 26.76], [8.39, 8.39, 27.1], [6.29, 6.29, 29.31], [4.19, 4.19, 29.64], [6.29, 6.29, 31.39], [6.29, 4.19, 31.78], [4.19, 6.29, 31.78], [4.2, 4.2, 33.52], [6.22, 4.16, 35.73], [4.23, 6.23, 35.73], [6.36, 6.27, 35.84], [0.02, 0.01, 37.31], [7.04, 6.21, 38.05], [0.99, 6.69, 52.71], [6.86, 7.53, 52.71], [0.15, 8.36, 50.41], [7.7, 5.84, 50.04], [1.83, 0.81, 48.15], [0.99, 6.69, 47.45], [7.7, 5.84, 45.29], [0.15, 8.36, 45.29], [6.88, 7.56, 43.15], [0.96, 6.64, 42.38], [0.08, 0.01, 40.62], [2.42, 7.27, 39.96], [6.02, 5.02, 52.71], [3.51, 5.85, 52.71], [5.19, 6.68, 50.41], [4.35, 4.17, 50.04], [6.86, 7.52, 48.15], [6.02, 5.01, 47.45], [4.34, 4.17, 45.29], [5.18, 6.68, 45.29], [3.47, 5.89, 43.16], [6.06, 5.06, 42.48], [4.98, 6.91, 40.36], [7.41, 6.05, 40.03], [2.67, 3.34, 52.71], [0.15, 4.17, 52.71], [1.83, 5.01, 50.41], [0.99, 2.49, 50.04], [3.51, 5.85, 48.15], [2.67, 3.33, 47.45], [0.99, 2.49, 45.29], [1.83, 5.01, 45.29], [0.15, 4.17, 43.16], [2.62, 3.3, 42.46], [1.58, 4.86, 40.47], [4.32, 4.24, 40.67], [7.7, 1.66, 52.71], [5.18, 2.5, 52.71], [6.86, 3.33, 50.41], [6.02, 0.81, 50.04], [0.15, 4.17, 48.15], [7.7, 1.65, 47.45], [6.02, 0.81, 45.29], [6.86, 3.33, 45.29], [5.21, 2.46, 43.16], [7.72, 1.7, 42.39], [7.02, 3.49, 40.54], [1.19, 2.31, 39.96], [4.35, 8.37, 52.71], [1.83, 0.82, 52.71], [3.51, 1.65, 50.41], [2.67, 7.52, 50.04], [5.18, 2.49, 48.15], [4.34, 8.36, 47.45], [2.67, 7.52, 45.29], [3.51, 1.65, 45.29], [1.82, 0.8, 43.14], [4.35, 8.35, 42.38], [3.59, 1.54, 40.54], [6.12, 1.11, 39.95]], "relaxed_positions_A": [[2.09, 2.1, 7.77], [0.0, 8.38, 8.09], [2.1, 2.1, 9.83], [2.1, 0.0, 10.23], [8.38, 2.1, 10.22], [8.38, 8.38, 12.04], [2.1, 0.0, 13.85], [0.0, 2.1, 13.85], [2.1, 2.1, 14.24], [0.0, 0.0, 15.99], [2.1, 2.1, 16.33], [0.0, 0.0, 18.53], [2.1, 2.1, 18.87], [4.19, 4.19, 20.62], [0.0, 2.1, 21.01], [2.1, 0.0, 21.01], [2.1, 2.1, 22.82], [0.0, 2.1, 24.62], [2.1, 0.0, 24.62], [0.0, 0.0, 25.02], [2.1, 2.1, 26.76], [4.19, 4.19, 27.1], [2.1, 2.1, 29.31], [0.0, 0.0, 29.64], [2.1, 2.1, 31.39], [2.1, 0.0, 31.78], [0.0, 2.1, 31.78], [8.41, 8.36, 33.53], [2.15, -0.05, 35.47], [8.39, 2.07, 35.64], [2.11, 2.12, 34.96], [4.3, 3.99, 37.41], [1.1, 2.15, 38.67], [2.09, 6.29, 7.77], [0.0, 4.19, 8.09], [2.1, 6.29, 9.83], [2.1, 4.19, 10.23], [8.38, 6.29, 10.22], [8.38, 4.19, 12.04], [2.1, 4.19, 13.85], [0.0, 6.29, 13.85], [2.1, 6.29, 14.24], [0.0, 4.19, 15.99], [2.1, 6.29, 16.33], [0.0, 4.19, 18.53], [2.1, 6.29, 18.87], [4.19, 8.39, 20.62], [0.0, 6.29, 21.01], [2.1, 4.19, 21.01], [2.1, 6.29, 22.82], [0.0, 6.29, 24.62], [2.1, 4.19, 24.62], [0.0, 4.19, 25.02], [2.1, 6.29, 26.76], [4.19, 8.39, 27.1], [2.1, 6.29, 29.31], [0.0, 4.19, 29.64], [2.1, 6.29, 31.39], [2.1, 4.19, 31.78], [0.0, 6.29, 31.78], [8.39, 4.21, 33.49], [2.19, 4.26, 35.9], [0.08, 6.24, 35.46], [2.13, 6.34, 35.99], [4.22, 0.14, 37.27], [2.16, 7.09, 38.33], [6.28, 2.1, 7.77], [4.19, 8.38, 8.09], [6.29, 2.1, 9.83], [6.29, 0.0, 10.23], [4.19, 2.1, 10.22], [4.19, 8.38, 12.04], [6.29, 0.0, 13.85], [4.19, 2.1, 13.85], [6.29, 2.1, 14.24], [4.19, 0.0, 15.99], [6.29, 2.1, 16.33], [4.19, 0.0, 18.53], [6.29, 2.1, 18.87], [8.39, 4.19, 20.62], [4.19, 2.1, 21.01], [6.29, 0.0, 21.01], [6.29, 2.1, 22.82], [4.19, 2.1, 24.62], [6.29, 0.0, 24.62], [4.19, 0.0, 25.02], [6.29, 2.1, 26.76], [8.39, 4.19, 27.1], [6.29, 2.1, 29.31], [4.19, 0.0, 29.64], [6.29, 2.1, 31.39], [6.29, 0.0, 31.78], [4.19, 2.1, 31.78], [4.2, 8.37, 33.49], [6.3, 8.28, 35.57], [4.21, 2.14, 35.8], [6.3, 2.07, 34.92], [8.43, 3.98, 37.28], [6.17, 1.15, 38.62], [6.28, 6.29, 7.77], [4.19, 4.19, 8.09], [6.29, 6.29, 9.83], [6.29, 4.19, 10.23], [4.19, 6.29, 10.22], [4.19, 4.19, 12.04], [6.29, 4.19, 13.85], [4.19, 6.29, 13.85], [6.29, 6.29, 14.24], [4.19, 4.19, 15.99], [6.29, 6.29, 16.33], [4.19, 4.19, 18.53], [6.29, 6.29, 18.87], [8.39, 8.39, 20.62], [4.19, 6.29, 21.01], [6.29, 4.19, 21.01], [6.29, 6.29, 22.82], [4.19, 6.29, 24.62], [6.29, 4.19, 24.62], [4.19, 4.19, 25.02], [6.29, 6.29, 26.76], [8.39, 8.39, 27.1], [6.29, 6.29, 29.31], [4.19, 4.19, 29.64], [6.29, 6.29, 31.39], [6.29, 4.19, 31.78], [4.19, 6.29, 31.78], [4.21, 4.21, 33.53], [6.28, 4.21, 35.72], [4.26, 6.22, 35.88], [6.4, 6.26, 35.95], [-0.03, 0.17, 37.4], [7.05, 6.09, 38.31], [0.8, 6.63, 53.16], [6.67, 7.46, 53.15], [-0.04, 8.3, 50.86], [7.51, 5.78, 50.48], [1.64, 0.75, 48.59], [0.8, 6.62, 47.89], [7.51, 5.78, 45.74], [-0.04, 8.3, 45.73], [6.68, 7.48, 43.6], [0.78, 6.6, 42.88], [-0.06, -0.12, 41.11], [2.36, 7.35, 40.22], [5.83, 4.95, 53.16], [3.32, 5.79, 53.15], [4.99, 6.62, 50.86], [4.15, 4.1, 50.48], [6.67, 7.46, 48.59], [5.83, 4.94, 47.89], [4.15, 4.1, 45.74], [4.99, 6.62, 45.73], [3.31, 5.82, 43.56], [5.86, 4.98, 42.82], [4.87, 6.7, 40.78], [7.31, 5.9, 40.2], [2.48, 3.27, 53.16], [-0.04, 4.11, 53.15], [1.64, 4.94, 50.86], [0.8, 2.43, 50.48], [3.31, 5.78, 48.59], [2.48, 3.27, 47.89], [0.8, 2.43, 45.74], [1.64, 4.94, 45.73], [-0.05, 4.11, 43.61], [2.46, 3.24, 42.9], [1.51, 4.94, 40.93], [4.1, 4.12, 40.94], [7.51, 1.6, 53.16], [4.99, 2.43, 53.15], [6.67, 3.26, 50.86], [5.83, 0.75, 50.48], [-0.04, 4.1, 48.59], [7.51, 1.59, 47.89], [5.83, 0.75, 45.74], [6.67, 3.27, 45.73], [5.0, 2.4, 43.58], [7.52, 1.61, 42.93], [6.68, 3.37, 40.93], [0.87, 2.37, 40.51], [4.15, 8.31, 53.16], [1.64, 0.75, 53.15], [3.32, 1.59, 50.86], [2.48, 7.46, 50.48], [4.99, 2.43, 48.59], [4.15, 8.3, 47.89], [2.47, 7.46, 45.74], [3.32, 1.59, 45.73], [1.63, 0.71, 43.6], [4.15, 8.29, 42.8], [3.34, 1.51, 40.87], [5.9, 0.86, 40.45]], "largest_force_eV_per_A": 0.039}, "notes_on_the_results": {"warnings": ["The Fermi level has reached r²SCAN's own conduction band, whose carriers hold it back, so the barriers are less sure. The edges are read just behind the relaxed atoms.", "The joined cell has rearranged, moving an atom of O in Ba₃In₂O₆ by 1.3 Å, and another search could end elsewhere.", "The crystals have begun to react or mix, and the values include that. These atoms have lost at least half of their shortest bonds to their own crystal, and are bonded to the other: 2 O of Ba₃In₂O₆ (from In to Hf)."]}, "run_times": ["structure search with the learned potential PET-MAD and D3 (192 atoms): 500 s on 16 vCPUs (AMD EPYC).", "r²SCAN+rVV10 potentials and edges of a bulk crystal in our DFT code (11 atoms): 12 s on 16 vCPUs (AMD EPYC).", "HSE06 band edges of a bulk crystal in our DFT code (11 atoms): 8 s on 16 vCPUs (AMD EPYC).", "r²SCAN+rVV10 relaxation of a slab in our DFT code, 5 runs (60 to 192 atoms): 86 to 2,401 s each on 16 vCPUs (AMD EPYC, Intel Xeon).", "r²SCAN+rVV10 single point of a slab in our DFT code, 2 runs (192 atoms): 287 to 493 s each on 60 vCPUs (AMD EPYC, Intel Xeon).", "r²SCAN+rVV10 single point of a slab in our DFT code, 3 runs (60 to 132 atoms): 92 to 174 s each on 16 vCPUs (AMD EPYC, Intel Xeon)."]}